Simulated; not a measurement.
{"material": "I4/mmm TiAl₃(101) on Pnma P₂O₅(100)", "family": "metals on semiconductors and insulators", "design": {"substrate": "P2O5", "film": "TiAl3", "fit": 1}, "method": "One abrupt interface between two stoichiometric slabs in vacuum, at 0 K, with the film strained to the substrate. Indices are on the axes of each space group's standard setting. Each crystal was relaxed beforehand in r²SCAN+rVV10 in VASP. The learned potential PET-MAD ranked its faces and endings, and with D3 chose the arrangement, and but for magnetic metals and some other magnets set the film's thinning and inner displacements and each slab's far face, which DFT holds as they are. r²SCAN+rVV10 in our DFT code (PAW, 480 eV, dipole correction) relaxed up to 6 Å on each side of the interface, and the same atoms of each slab alone, for up to three pairs of endings. The values are those of the pair with the highest work of separation less the cost of its two cuts, which is the potential's less what the bare slabs gain in DFT. Band edges are those of the unstrained bulk crystals in HSE06, plus any spin–orbit shift from r²SCAN in VASP, lined up by the atoms' potentials in each slab's middle, and followed to the interface along any field there.", "check_against_measurements": {"summary": "The barriers were compared with published measurements on 249 pairs, whatever face was measured and with a pair's two barriers related by its measured gap, and were 0.45 eV off for electrons and 0.53 for holes (root mean square), with the largest misses on wide gaps. Their differences between two substrates under one metal beat predicting none, though for electrons only narrowly without the gaps of over 5 eV, but those between two metals on one substrate didn't: they were 0.44 eV off against 0.38, though 70% of those measured at 0.2 eV or more had the right sign. The works were compared with those of 62 pairs, mostly from liquid drops on ceramics or glass and then raised by 28% (the median by which the solid metals' calculated surface energies exceed their liquids' measured surface tensions), and were 0.76 J/m² too high on average, most of all on nitrides, SiC and diamond, and their differences were worse than predicting none (1.04 against 0.54 J/m²). The dipole is unchecked. Where two metals' barriers were calculated to differ by 0.65 eV or more, the measured difference was typically a third of that, so a ranking of metals is the calculation's, and may not hold in real contacts. The 25 electron barriers that were calculated at 0.6 eV or less, with 1.5 eV or more for holes, were 0.5 eV too low on average. About a fifth of the library was added after this comparison: most of its magnets, ordered alloys and semimetals, every crystal of over 24 atoms, and those with Pr, Nd or a noble gas. Eleven electron barriers with those metals, seven of them Cr's, were then 0.77 eV off, or 0.43 without Cr on BN, which was 2.2 eV too low. Three more were stopped unfinished.", "properties": {"electron barrier": {"bar": "missed, with an error in a change of substrate of 0.63 eV, against a bar of 0.40 and 1.31 for predicting no change", "least_change_taken_as_resolved": "0.65 eV"}, "hole barrier": {"bar": "missed, with an error in a change of substrate of 0.80 eV, against a bar of 0.40 and 1.71 for predicting no change", "least_change_taken_as_resolved": "0.8 eV"}}, "failed": {"a barrier's change between two metals on one substrate": "an error of 0.44 eV, against a bar of 0.40 and 0.38 for predicting no change", "work of separation": "an error in a change of 1.04 J/m², against a bar of 0.45 and 0.54 for predicting no change"}}, "known_limit": "Against measurements of liquid metals on crystals with a gap, this method's works of separation did worse than predicting no change. They are those of ideal, clean faces, and can be many times the measured ones, above all on diamond, SiC and nitrides.", "warnings": ["Only those faces of P₂O₅ that have small cells were tried, so it may have one of lower energy.", "Nothing tests how far the two crystals would react in time, or whether this interface could be grown. Other faces, endings or oxygen contents can give very different values."], "substrate": {"formula": "P2O5", "space_group": "Pnma", "lattice_lengths_A": [9.046, 4.888, 7.095], "face": "(100)", "cells_in_the_ending": 1, "outer_planes_before_relaxing": "O, P at 1.4 Å, O₃ at 1.7 Å, PO at 2.6 Å", "on_the_relaxed_bare_face": "each element's outermost atom lies at a depth of 0.0 Å for O and 1.3 Å for P", "hse06_gap_eV": 7.61, "r2scan_rvv10_gap_without_spin_orbit_coupling_eV": 6.35, "spin_orbit_coupling_included": false, "bare_ionisation_energy_eV": 10.9, "bare_electron_affinity_eV": 3.3}, "film": {"formula": "TiAl3", "space_group": "I4/mmm", "lattice_lengths_A": [3.816, 3.816, 8.548], "face": "(101)", "cells_in_the_ending": 1, "outer_planes_before_relaxing": "Al, Ti at 0.9 Å, Al at 1.7 Å, Al at 2.6 Å", "on_the_relaxed_bare_face": "each element's outermost atom lies at a depth of 0.0 Å for Al and 0.8 Å for Ti", "note": "The lattice lengths are the unstrained crystal's, and the bare levels the strained film's.", "bare_work_function_eV": 4.48}, "fit": "4 cells of TiAl₃(101) on 2 of P₂O₅(100), with [11-1] along [010], in 69.4 Å² and 176 atoms; the film is strained by +1.6% and −4.5% in the plane and +1.0% along its normal", "values": {"electron_barrier_eV": 0.52, "hole_barrier_eV": 7.09, "work_of_separation_J_per_m2": 0.25, "shortest_distance_across_A": 2.1, "interface_dipole_eV": 0.67}, "standard_errors": {}, "definitions": {"electron_barrier_eV": "The substrate's conduction edge less the Fermi level.", "hole_barrier_eV": "The Fermi level less the substrate's valence edge.", "work_of_separation_J_per_m2": "The energy to part the interface into two relaxed slabs, with the film still strained.", "shortest_distance_across_A": "The shortest distance between an atom of the substrate and one of the film.", "interface_dipole_eV": "How far joining raises the film's levels against the substrate's, from where a common vacuum level puts them."}, "search": ["the learned potential PET-MAD, with D3's dispersion, relaxed 32 placings of 2 pairs of endings, and has a work of separation of 0.77 J/m² for this one", "P₂O₅ ends, before relaxing and in one cell of its face, in O, P at 1.4 Å, O₃ at 1.7 Å, PO at 2.6 Å", "TiAl₃ ends, before relaxing and in one cell of its face, in Al, Ti at 0.9 Å, Al at 1.7 Å, Al at 2.6 Å"], "other_endings": ["in the same DFT with TiAl₃ ending in Al, Al at 0.9 Å, Ti at 1.7 Å, Al at 2.6 Å, which ranks 0.05 J/m² behind: electron barrier 0.45 eV, hole barrier 7.16 eV, dipole +0.24 eV and work of separation 0.20 J/m², with a bare work function of 3.99 eV for TiAl₃ and Al–O nearest across (its joined cell's furthest atom, of O, moved 0.42 Å)"], "bonding": "shortest distance across 2.10 Å (Al–O, the film's atom first); contacts within 1.17 times their covalent radii and 0.7 Å of both atoms' shortest: Al–O 1.4 per nm² at 2.10 Å, Ti–O 2.9 per nm² at 2.27–2.62 Å", "structure": {"cell_A": [[4.888, 0.0, 0.0], [0.0, 14.189, 0.0], [0.0, 0.0, 48.0]], "symbols": "O P O O O O P P O O O O P O O P O O O O P P O O O O P O O P O O O O P P O O O O P O O P O O O O P P O O O O P O O P O O O O P P O O O O P O O P O O O O P P O O O O P O O P O O O O P P O O O O P O O P O O O O P P O O O O P O Al Al Ti Al Al Al Ti Al Al Al Ti Al Al Al Ti Al Al Al Ti Al Al Al Ti Al Al Al Ti Al Al Al Ti Al Al Al Ti Al Al Al Ti Al Al Al Ti Al Al Al Ti Al Al Al Ti Al Al Al Ti Al Al Al Ti Al Al Al Ti Al", "substrate_atoms": 112, "positions_from_the_learned_potential_A": [[3.65, 6.56, 7.32], [3.67, 5.93, 8.62], [0.01, 4.97, 8.9], [2.45, 4.96, 8.92], [3.67, 2.23, 9.02], [3.67, 6.87, 9.9], [1.22, 4.91, 9.91], [3.66, 1.34, 10.16], [1.22, 3.37, 10.26], [1.22, 5.88, 10.98], [0.01, 1.43, 11.15], [2.43, 1.43, 11.15], [1.22, 2.37, 11.47], [3.67, 4.16, 11.82], [1.22, 2.89, 12.82], [3.67, 4.65, 13.19], [4.88, 5.58, 13.53], [2.45, 5.58, 13.53], [3.67, 1.13, 13.62], [3.67, 3.62, 14.37], [1.22, 5.63, 14.51], [3.67, 2.08, 14.7], [1.22, 0.07, 14.85], [1.22, 4.67, 15.6], [0.01, 2.03, 15.68], [2.44, 2.03, 15.68], [1.22, 1.11, 16.02], [3.67, 6.48, 16.35], [1.22, 0.62, 17.39], [3.67, 5.99, 17.72], [4.88, 5.06, 18.06], [2.45, 5.06, 18.06], [3.67, 2.42, 18.14], [3.67, 7.03, 18.89], [1.22, 5.02, 19.04], [3.67, 1.47, 19.22], [1.22, 3.48, 19.37], [1.22, 5.97, 20.12], [0.01, 1.51, 20.2], [2.44, 1.51, 20.2], [1.22, 2.44, 20.52], [3.67, 4.16, 20.85], [1.22, 2.93, 21.92], [3.67, 4.71, 22.18], [4.88, 5.66, 22.52], [2.47, 5.67, 22.53], [3.67, 1.18, 22.74], [3.67, 3.72, 23.43], [1.23, 5.72, 23.48], [3.68, 2.2, 23.75], [1.21, 0.22, 23.79], [1.22, 4.86, 24.65], [4.88, 2.14, 24.81], [2.46, 2.14, 24.8], [1.23, 1.2, 24.98], [1.25, 0.57, 26.33], [3.65, 13.66, 7.32], [3.67, 13.03, 8.62], [0.01, 12.07, 8.9], [2.45, 12.05, 8.92], [3.67, 9.32, 9.02], [3.67, 13.97, 9.9], [1.22, 12.01, 9.91], [3.66, 8.43, 10.16], [1.22, 10.47, 10.26], [1.22, 12.97, 10.98], [0.01, 8.52, 11.15], [2.43, 8.52, 11.15], [1.22, 9.47, 11.47], [3.67, 11.25, 11.82], [1.22, 9.99, 12.82], [3.67, 11.74, 13.19], [4.88, 12.67, 13.53], [2.45, 12.67, 13.53], [3.67, 8.22, 13.62], [3.67, 10.71, 14.37], [1.22, 12.72, 14.51], [3.67, 9.17, 14.7], [1.22, 7.16, 14.85], [1.22, 11.77, 15.6], [0.01, 9.13, 15.68], [2.44, 9.13, 15.68], [1.22, 8.2, 16.02], [3.67, 13.57, 16.35], [1.22, 7.71, 17.39], [3.67, 13.08, 17.72], [4.88, 12.16, 18.06], [2.45, 12.16, 18.06], [3.67, 9.51, 18.14], [3.67, 14.12, 18.89], [1.22, 12.11, 19.04], [3.67, 8.56, 19.22], [1.22, 10.57, 19.37], [1.22, 13.06, 20.12], [0.01, 8.61, 20.2], [2.44, 8.61, 20.2], [1.22, 9.53, 20.52], [3.66, 11.26, 20.86], [1.22, 10.02, 21.92], [3.66, 11.8, 22.2], [4.88, 12.74, 22.56], [2.46, 12.76, 22.56], [3.66, 8.26, 22.74], [3.64, 10.8, 23.44], [1.22, 12.82, 23.52], [3.67, 9.28, 23.76], [1.23, 7.29, 23.8], [1.23, 12.0, 24.72], [0.01, 9.24, 24.78], [2.47, 9.2, 24.83], [1.22, 8.28, 25.0], [1.17, 7.66, 26.35], [3.75, 8.61, 40.68], [1.54, 7.45, 39.93], [0.46, 9.97, 39.05], [2.96, 8.94, 38.15], [0.57, 7.9, 37.29], [3.07, 6.85, 36.42], [1.91, 9.38, 35.54], [4.41, 8.35, 34.67], [2.02, 7.31, 33.79], [0.84, 9.83, 32.93], [3.34, 8.8, 32.07], [0.95, 7.8, 31.21], [3.47, 6.75, 30.38], [2.25, 9.2, 29.42], [1.07, 11.72, 28.55], [2.44, 7.11, 27.73], [2.52, 5.06, 40.68], [0.32, 3.9, 39.93], [4.13, 6.42, 39.05], [1.73, 5.39, 38.15], [4.24, 4.35, 37.29], [1.85, 3.31, 36.42], [0.69, 5.83, 35.54], [3.19, 4.81, 34.67], [0.79, 3.76, 33.79], [4.51, 6.26, 32.93], [2.13, 5.24, 32.06], [4.63, 4.22, 31.18], [2.24, 3.19, 30.31], [1.05, 5.75, 29.47], [4.75, 8.2, 28.57], [1.25, 3.78, 27.77], [1.3, 1.51, 40.68], [3.99, 0.36, 39.93], [2.91, 2.87, 39.05], [0.51, 1.84, 38.15], [3.02, 0.8, 37.29], [0.63, 13.95, 36.42], [4.35, 2.28, 35.54], [1.96, 1.26, 34.67], [4.46, 0.21, 33.79], [3.29, 2.71, 32.92], [0.91, 1.69, 32.03], [3.41, 0.68, 31.11], [1.02, 13.82, 30.26], [4.71, 2.19, 29.34], [3.57, 4.74, 28.6], [4.81, 0.09, 27.78], [0.08, 12.15, 40.68], [2.77, 11.0, 39.93], [1.69, 13.52, 39.05], [4.18, 12.49, 38.15], [1.8, 11.44, 37.29], [4.29, 10.4, 36.42], [3.13, 12.92, 35.54], [0.74, 11.9, 34.67], [3.24, 10.85, 33.79], [2.07, 13.37, 32.9], [4.57, 12.34, 32.03], [2.16, 11.32, 31.17], [4.65, 10.26, 30.32], [3.45, 12.74, 29.36], [2.33, 1.17, 28.5], [3.63, 10.62, 27.74]], "relaxed_positions_A": [[3.65, 6.56, 7.32], [3.67, 5.93, 8.62], [0.01, 4.97, 8.9], [2.45, 4.96, 8.92], [3.67, 2.23, 9.02], [3.67, 6.87, 9.9], [1.22, 4.91, 9.91], [3.66, 1.34, 10.16], [1.22, 3.37, 10.26], [1.22, 5.88, 10.98], [0.01, 1.43, 11.15], [2.43, 1.43, 11.15], [1.22, 2.37, 11.47], [3.67, 4.16, 11.82], [1.22, 2.89, 12.82], [3.67, 4.65, 13.19], [4.88, 5.58, 13.53], [2.45, 5.58, 13.53], [3.67, 1.13, 13.62], [3.67, 3.62, 14.37], [1.22, 5.63, 14.51], [3.67, 2.08, 14.7], [1.22, 0.07, 14.85], [1.22, 4.67, 15.6], [0.01, 2.03, 15.68], [2.44, 2.03, 15.68], [1.22, 1.11, 16.02], [3.67, 6.48, 16.35], [1.22, 0.62, 17.39], [3.67, 5.99, 17.72], [4.88, 5.06, 18.06], [2.45, 5.06, 18.06], [3.67, 2.42, 18.14], [3.67, 7.03, 18.89], [1.22, 5.02, 19.04], [3.67, 1.47, 19.22], [1.22, 3.48, 19.37], [1.22, 5.97, 20.12], [0.01, 1.51, 20.2], [2.44, 1.51, 20.2], [1.22, 2.45, 20.55], [3.7, 4.25, 20.87], [1.25, 2.96, 21.91], [3.74, 4.77, 22.23], [4.95, 5.74, 22.53], [2.52, 5.7, 22.59], [3.77, 1.25, 22.7], [3.84, 3.76, 23.43], [1.27, 5.77, 23.55], [3.73, 2.23, 23.77], [1.24, 0.24, 23.83], [1.23, 4.87, 24.68], [4.85, 2.06, 24.9], [2.39, 2.31, 24.58], [1.32, 1.26, 25.05], [1.66, 0.63, 26.31], [3.65, 13.66, 7.32], [3.67, 13.03, 8.62], [0.01, 12.07, 8.9], [2.45, 12.05, 8.92], [3.67, 9.32, 9.02], [3.67, 13.97, 9.9], [1.22, 12.01, 9.91], [3.66, 8.43, 10.16], [1.22, 10.47, 10.26], [1.22, 12.97, 10.98], [0.01, 8.52, 11.15], [2.43, 8.52, 11.15], [1.22, 9.47, 11.47], [3.67, 11.25, 11.82], [1.22, 9.99, 12.82], [3.67, 11.74, 13.19], [4.88, 12.67, 13.53], [2.45, 12.67, 13.53], [3.67, 8.22, 13.62], [3.67, 10.71, 14.37], [1.22, 12.72, 14.51], [3.67, 9.17, 14.7], [1.22, 7.16, 14.85], [1.22, 11.77, 15.6], [0.01, 9.13, 15.68], [2.44, 9.13, 15.68], [1.22, 8.2, 16.02], [3.67, 13.57, 16.35], [1.22, 7.71, 17.39], [3.67, 13.08, 17.72], [4.88, 12.16, 18.06], [2.45, 12.16, 18.06], [3.67, 9.51, 18.14], [3.67, 14.12, 18.89], [1.22, 12.11, 19.04], [3.67, 8.56, 19.22], [1.22, 10.57, 19.37], [1.22, 13.06, 20.12], [0.01, 8.61, 20.2], [2.44, 8.61, 20.2], [1.22, 9.54, 20.55], [3.68, 11.32, 20.89], [1.22, 10.04, 21.92], [3.67, 11.86, 22.25], [4.89, 12.79, 22.59], [2.46, 12.8, 22.56], [3.65, 8.34, 22.73], [3.63, 10.85, 23.46], [1.24, 12.87, 23.57], [3.66, 9.32, 23.8], [1.26, 7.33, 23.85], [1.26, 11.96, 24.69], [0.04, 9.3, 24.74], [2.48, 9.22, 24.85], [1.21, 8.32, 25.07], [1.09, 7.7, 26.39], [3.63, 8.5, 40.85], [1.43, 7.35, 40.1], [0.35, 9.87, 39.22], [2.84, 8.84, 38.32], [0.46, 7.79, 37.46], [2.96, 6.75, 36.58], [1.8, 9.27, 35.71], [4.29, 8.25, 34.84], [1.9, 7.2, 33.96], [0.73, 9.71, 33.1], [3.24, 8.69, 32.21], [0.86, 7.7, 31.33], [3.4, 6.64, 30.44], [2.18, 9.11, 29.53], [0.97, 11.66, 28.65], [2.44, 7.02, 27.84], [2.41, 4.96, 40.85], [0.21, 3.8, 40.1], [4.02, 6.32, 39.22], [1.62, 5.29, 38.32], [4.13, 4.25, 37.46], [1.74, 3.2, 36.58], [0.57, 5.73, 35.71], [3.07, 4.7, 34.84], [0.68, 3.66, 33.96], [4.41, 6.16, 33.07], [2.02, 5.14, 32.18], [4.52, 4.11, 31.28], [2.11, 3.07, 30.37], [0.98, 5.65, 29.54], [4.69, 8.17, 28.63], [1.08, 3.65, 27.86], [1.19, 1.41, 40.85], [3.87, 0.25, 40.1], [2.79, 2.77, 39.22], [0.4, 1.74, 38.32], [2.9, 0.7, 37.46], [0.51, 13.85, 36.58], [4.24, 2.18, 35.71], [1.85, 1.16, 34.84], [4.35, 0.11, 33.96], [3.18, 2.62, 33.06], [0.78, 1.6, 32.17], [3.29, 0.59, 31.27], [0.88, 13.73, 30.39], [4.57, 2.04, 29.42], [3.46, 4.61, 28.63], [4.51, -0.21, 27.91], [-0.03, 12.05, 40.85], [2.65, 10.9, 40.1], [1.57, 13.41, 39.22], [4.06, 12.38, 38.32], [1.68, 11.34, 37.46], [4.18, 10.3, 36.58], [3.02, 12.82, 35.71], [0.63, 11.8, 34.84], [3.12, 10.75, 33.96], [1.95, 13.27, 33.06], [4.45, 12.24, 32.21], [2.04, 11.19, 31.36], [4.56, 10.17, 30.43], [3.33, 12.6, 29.65], [2.14, 1.04, 28.49], [3.5, 10.61, 27.86]], "largest_force_eV_per_A": 0.028}, "run_times": ["structure search with the learned potential PET-MAD and D3 (176 atoms): 646 s on 16 vCPUs (AMD EPYC).", "r²SCAN+rVV10 potentials and edges of a bulk crystal in our DFT code (28 atoms): 7 s on 16 vCPUs (AMD EPYC).", "HSE06 band edges of a bulk crystal in our DFT code (28 atoms): 6 s on 60 vCPUs (AMD EPYC).", "r²SCAN+rVV10 relaxation of a slab in our DFT code, 5 runs (64 to 176 atoms): 66 to 892 s each on 16 vCPUs (Intel Xeon).", "r²SCAN+rVV10 single point of a slab in our DFT code, 5 runs (64 to 176 atoms): 32 to 347 s each on 16 vCPUs (Intel Xeon)."]}